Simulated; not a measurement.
{"series": "The 180° wall on (110), with the tetragonal pattern kept and the polar layers in register, moving so that the threefold oxygens pass through the cations' plane, into the next tetrahedron along c, in crystals of the fluorite family on their own lattices", "what_changes": "the crystal", "about": "These values are gathered from the members' own records, and the series may have further members that aren't given here. A pair of members is compared in the methods that have both. The methods disagree on it if two put it in opposite orders, each by more than any stated margin, and it's otherwise too close to tell if one is within that margin. Signs are counted likewise. A percentage is null where the mean size is within the margin. Agreement between methods doesn't show that they're right.", "quantities": [{"quantity": "the wall's energy, in mJ/m²", "methods_and_checks": ["Plane-wave PAW DFT at 0 K in the DFT code. r²SCAN+rVV10, r²SCAN and PBEsol each have their own structures, and the LDA and HSE06 are single points on the first's, scaled to their own lattices. No directly measured wall energy was found to check these against."], "members": [{"member": "HfO₂", "r²SCAN+rVV10": 395.6, "r²SCAN": 372.4, "PBEsol": 363.8, "LDA": 389.0, "HSE06": 350.8}, {"member": "Hf₀.₅Zr₀.₅O₂ (ordered, in planes that alternate along c)", "note": "In r²SCAN+rVV10: The cell's two walls aren't alike, so the energy rests on their mean, while the step is one's.", "r²SCAN+rVV10": 342.6, "r²SCAN": 321.3, "PBEsol": 318.8, "LDA": 338.9, "HSE06": 305.5}, {"member": "ZrO₂", "r²SCAN+rVV10": 285.8, "r²SCAN": 265.9, "PBEsol": 270.2, "LDA": 286.1, "HSE06": 255.6}], "agreement": {"margin": 2.0, "all methods": {"on_each_member's_sign": {"agree": 3, "disagree": 0}, "on_each_pair's_order": {"agree": 3, "disagree": 0}}, "r²SCAN against r²SCAN+rVV10": {"on_each_member's_sign": {"agree": 3, "disagree": 0}, "on_each_pair's_order": {"agree": 3, "disagree": 0}, "mean_difference": -21.5, "mean_absolute_difference_as_percent_of_the_mean_size": 6.3, "mean_absolute_difference_in_changes_between_members_as_percent_of_their_mean_size": 3.0}, "PBEsol against r²SCAN+rVV10": {"on_each_member's_sign": {"agree": 3, "disagree": 0}, "on_each_pair's_order": {"agree": 3, "disagree": 0}, "mean_difference": -23.7, "mean_absolute_difference_as_percent_of_the_mean_size": 7.0, "mean_absolute_difference_in_changes_between_members_as_percent_of_their_mean_size": 14.8}, "LDA against r²SCAN+rVV10": {"on_each_member's_sign": {"agree": 3, "disagree": 0}, "on_each_pair's_order": {"agree": 3, "disagree": 0}, "mean_difference": -3.33, "mean_absolute_difference_as_percent_of_the_mean_size": 1.0, "mean_absolute_difference_in_changes_between_members_as_percent_of_their_mean_size": 6.3}, "HSE06 against r²SCAN+rVV10": {"on_each_member's_sign": {"agree": 3, "disagree": 0}, "on_each_pair's_order": {"agree": 3, "disagree": 0}, "mean_difference": -37.4, "mean_absolute_difference_as_percent_of_the_mean_size": 10.9, "mean_absolute_difference_in_changes_between_members_as_percent_of_their_mean_size": 13.3}}}, {"quantity": "the barrier to one step of the whole wall, in mJ/m²", "methods_and_checks": ["Plane-wave PAW DFT at 0 K in the DFT code. r²SCAN+rVV10, r²SCAN and PBEsol each have their own structures, and the LDA and HSE06 are single points on the first's, scaled to their own lattices. These barriers are for a periodic cell, and none has been checked against a measurement. In AlN eight defects' effects on one changed by 100% of their mean size, on average, in a cell of twice the area."], "members": [{"member": "HfO₂", "note": "Only the band's two ends follow the named route, as on the way its dipole runs back by up to 78% of the step's in at least one functional. So the barrier is that of carrying a row of oxygens by 2.3 Å, and isn't what limits the wall, which steps far more easily by its other route.", "r²SCAN+rVV10": 680.3, "r²SCAN": 664.1, "PBEsol": 622.1, "LDA": 646.8, "HSE06": 641.0}, {"member": "Hf₀.₅Zr₀.₅O₂ (ordered, in planes that alternate along c)", "note": "In r²SCAN+rVV10: The cell's two walls aren't alike, so the energy rests on their mean, while the step is one's. Only the band's two ends follow the named route, as on the way its dipole runs back by up to 59% of the step's in at least one functional. So the barrier is that of carrying a row of oxygens by 2.4 Å, and isn't what limits the wall, which steps far more easily by its other route.", "r²SCAN+rVV10": 610.1, "r²SCAN": 609.5, "PBEsol": 572.4, "LDA": 585.3, "HSE06": 605.7}, {"member": "ZrO₂", "note": "In r²SCAN+rVV10: Even after images were added, an atom moves by over 0.45 Å between two on the band's upper part, so a hump could lie between them. Only the band's two ends follow the named route, as on the way its dipole runs back by up to 108% of the step's in at least one functional. So the barrier is that of carrying a row of oxygens by 2.4 Å, and isn't what limits the wall, which steps far more easily by its other route.", "r²SCAN+rVV10": 559.4, "r²SCAN": 561.7, "PBEsol": 511.8, "LDA": 485.8, "HSE06": 554.5}], "agreement": {"margin": 2.0, "all methods": {"on_each_member's_sign": {"agree": 3, "disagree": 0}, "on_each_pair's_order": {"agree": 3, "disagree": 0}}, "r²SCAN against r²SCAN+rVV10": {"on_each_member's_sign": {"agree": 3, "disagree": 0}, "on_each_pair's_order": {"agree": 3, "disagree": 0}, "mean_difference": -4.83, "mean_absolute_difference_as_percent_of_the_mean_size": 1.0, "mean_absolute_difference_in_changes_between_members_as_percent_of_their_mean_size": 15.3}, "PBEsol against r²SCAN+rVV10": {"on_each_member's_sign": {"agree": 3, "disagree": 0}, "on_each_pair's_order": {"agree": 3, "disagree": 0}, "mean_difference": -47.8, "mean_absolute_difference_as_percent_of_the_mean_size": 7.8, "mean_absolute_difference_in_changes_between_members_as_percent_of_their_mean_size": 17.0}, "LDA against r²SCAN+rVV10": {"on_each_member's_sign": {"agree": 3, "disagree": 0}, "on_each_pair's_order": {"agree": 3, "disagree": 0}, "mean_difference": -44.0, "mean_absolute_difference_as_percent_of_the_mean_size": 7.1, "mean_absolute_difference_in_changes_between_members_as_percent_of_their_mean_size": 40.4}, "HSE06 against r²SCAN+rVV10": {"on_each_member's_sign": {"agree": 3, "disagree": 0}, "on_each_pair's_order": {"agree": 3, "disagree": 0}, "mean_difference": -16.2, "mean_absolute_difference_as_percent_of_the_mean_size": 2.6, "mean_absolute_difference_in_changes_between_members_as_percent_of_their_mean_size": 28.9}}}]}